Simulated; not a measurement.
{"film": "amorphous In–Ga–Sn oxide (In:Ga:Sn = 1:1:1)", "defect": "one H in an oxygen vacancy", "series": "Single H atoms in oxygen vacancies in amorphous In–Ga–Sn oxide (In:Ga:Sn = 1:1:1), from site to site", "method": "Plane-wave PAW DFT in our DFT code, at the one k-point (¼, ¼, ¼) and at the film's own fixed lattice. r²SCAN found the structures, with the middle of a smooth cutoff at 330 eV in the searches and then at 540 eV. HSE06, DD-PBE0 and HISS are single points at those structures, at 510 eV. DD-PBE0 has 1/ε∞ = 0.269 of exact exchange, by the film's calculated ε∞, and HISS is a double range-separated hybrid. An even number of electrons was relaxed without spin, and then tested for a lower magnetic state in r²SCAN, but in the hybrids only at saddles with a narrow gap. \"HSE06, relaxed\" is no single point, but has each structure converged again in HSE06. At each charge DFT relaxed starting structures about the site, and for a full shell that stayed there a learned potential proposed more. The lowest form at the site was taken, which needn't be the lowest in the cell. Where hops were searched, it then settled, step by step, into any lower minimum that it reaches with its electrons kept, either over less than 0.2 eV or, if that minimum is no hop away, by a way no higher than its lowest hop. Values are for the settled form unless they say otherwise. Only forms with the H on metal were searched, and a hydroxyl beside trapped electrons may lie lower, as one did by 1.1 eV in r²SCAN in a cell of amorphous SnO₂. Further electrons count as the defect's if a metal within 4.2 Å of the H has a good share of them, so their trap may be a new bond beside it. Some starts at −1 moved metals, an O or the H by 1 to 3 Å to make room for one, and how fast such a form arises is unknown. The learned potential followed up only the first round of those starts, and only where that gave a new or lower form. A hop moves an O or H by over 1.5 Å to another site, or changes what an H is bonded to. It keeps any trapped electrons at every minimum and saddle on its way, and in r²SCAN has a barrier back of at least 0.15 eV. Its barrier is r²SCAN's highest saddle over the start, with no zero-point energy or correction for images. Where it has several, those within 0.1 eV of that one were tested too, and some lower ones, as where its prefactor is large. Its rate adds the waiting time over any of them that lengthens the wait by a quarter or more in some method. An untested one may still be the slowest. A rate is along that one way, and counts no time in any minimum but the start. A hop's end may fall further. A single hop may be undone, so these aren't the activation energies of diffusion. Climbing-image nudged elastic bands (NEBs) ran towards the likeliest neighbouring minima. A saddle was sought at each hump, and any that converged was relaxed down both sides, until saddles, or NEBs with no hump, joined the two ends, or a few rounds had run. The lowest hops found are given, with each sort of end in turn. Rates are from harmonic transition-state theory with quantum modes and no thermal expansion, times Skodje and Truhlar's tunnelling factor for a parabolic barrier. A prefactor is one saddle's rate divided by exp(−barrier/kT), so it includes the zero-point energy, which the barrier leaves out. Every method's rate has r²SCAN's prefactor, in which any other mode within 15 cm⁻¹ of zero counts as 15. The modes are the whole cell's, at the lower cutoff. Structures and charges are r²SCAN's. A metal counts as bonded to O and to H within 2.65 and 2.45 Å for In, 2.35 and 2.2 Å for Ga and 2.6 and 2.35 Å for Sn. A bond to O is broken or made if it passes that by 0.15 Å on both sides. Coordinates are in Å from the O, the vacant site, the H or the middle of two H.", "film's_making": "The film is modelled by 6 cubic and periodic cells of 152 atoms, with no surface and no hydrogen of their own. They're fully oxidised (In at +3, Ga at +3, Sn at +4), so no cation dopes them, and they have no carriers. A learned potential cooled each from a melt, at 30 K/ps from 1,900 to 700 K, at no pressure. Its cations began mixed at random, and cells so small can't show whether they would separate. r²SCAN relaxed the cells to zero pressure, though a cube keeps a shear stress, mostly of 1 to 2 GPa, and aged them: it put a vacancy (neutral, and +2) or a proton at each O, or a hydride beside each metal atom, relaxed, undid that and relaxed again, and kept forms that were over 0.04 eV lower with no O–O or metal–metal bond. A wider search can still find lower ones. A sputtered or ALD film isn't made so, and its structure may differ.", "known_errors": "A random sample of defects was repeated, across some tens of amorphous oxides of In or Sn with various other cations. At the same structures, 55 r²SCAN barriers differed in VASP by 0.04 eV (root mean square; 5% of their mean). Against the RPA at the same structures, 227 barriers differed by 14% of their mean in r²SCAN, 8% in HSE06, 7% in DD-PBE0 and 18% in HISS (root mean squares). On average r²SCAN's were 7% lower, and HISS's 7% higher. The following tests are of the same methods in amorphous In–Ga–Zn oxides, and not in this film. At 34 sites r²SCAN's search was repeated with twice the effort and another seed. Of their 50 lowest barriers, 37 stayed within 0.05 eV. The rest moved by a median of 24%, and three several-fold, mostly as the defect began in another form. At the full cutoff and with opposite finite differences, 12 hops' r²SCAN prefactors moved by 0.08 of a decade (root mean square; 20%), but the harmonic approximation itself wasn't tested. Converged again in cells eight times as large, in r²SCAN at the lower cutoff, 61 barriers moved by 0.10 eV (root mean square; 12% of their mean), and most where the defect rearranges the film widely. Nine more had saddles whose filled level lay over r²SCAN's conduction edge or within 0.3 eV of it, and at least four of those ionised. Even with their electrons kept at the defect, the nine fell by 25% on average (17% in HSE06 at those structures), and two by over 75%.", "lab_check": "Nothing that this method gives for defects in this film has been checked against measurements. Against six measured amorphous oxides with Sn or Mg, HSE06's gaps were on average 31% too narrow, and HISS's and DD-PBE0's 12 and 15% off (root mean squares). What follows is of the same method in oxides of In, Ga and Zn alone. We found no measured barrier or rate that is known to be this defect's, so these values are unchecked. Models of films' anneals and transistors' drift that were built on like calculations have missed their tests against measurements.", "cell": {"atoms": "In19 Ga19 Sn19 O95", "side_Å": 12.4, "film's_density_g/cm³": 6.24}, "site": "cell 4, site 117 (InGaSn), an O that was chosen at random, apart from its cell's others", "charges": [{"charge": "+1", "start": {"vacant_O_site_in_the_perfect_film": {"its_metals_(and_how_many_O_each_has)": "Ga at 1.84 Å (4 O), Sn at 2.07 Å (6 O), In at 2.11 Å (6 O)", "Bader_charge_e": -1.33, "electron's_potential_energy_over_the_mean_at_O_eV": 0.36}, "hydrogen_is": "H on metal", "hydrogen": [{"nearest_O_Å": 2.398, "its_metals": "Ga at 1.64 Å (3 O), In at 2.30 Å (5 O), Sn at 2.32 Å (5 O)", "Bader_charge_e": -0.5}]}, "search": "36 relaxations at neighbouring places, 16 NEBs and 21 saddles", "ionising": "It can give electrons to the conduction band, as it becomes a hydroxyl. In r²SCAN the lowest such way found has its top 1.29 eV over the start. That is only an upper bound, and has no rate, since the band lies well over its true edge at this k-point. That way is lower than any hop that was found at this charge, so in r²SCAN it would probably ionise first.", "hops": [{"hop": "from H on metal to a hydroxyl", "saddles_on_the_way": 1, "H_moves_Å": [2.2], "film's_change": {"furthest_move": "O by 0.48 Å"}, "saddle": {"its_unstable_mode_moves_most": "H", "hydrogen": [{"nearest_O_Å": 1.358, "next_O_Å": 2.52, "between_those_O_Å": 3.39, "nearest_O's_metals": "Ga at 1.87 Å (4 O), Ga at 1.94 Å (5 O), Ga at 2.11 Å (3 O)", "its_metals": "Ga at 1.73 Å (3 O)", "Bader_charge_e": 0.02}], "atoms_within_3.5_Å_of_the_moving_H_xyz": "H 0.00 0.00 0.00; O -0.49 -0.32 -1.22; Ga -1.53 0.78 0.24; Ga 0.89 0.81 -1.97; O 0.47 -1.86 1.64; In 1.46 -0.08 2.10; O -0.33 2.24 -1.24; O -2.32 -0.81 0.99; Ga -0.71 -2.11 -1.73; O 2.07 -0.60 -1.90; Sn 0.88 2.86 0.41; O 2.21 1.90 -0.91; O 1.46 2.03 2.16; O 0.54 -3.16 -0.97; Sn -1.34 -1.77 2.63", "imaginary_wavenumber_cm⁻¹": 1464}, "end": {"hydrogen_is": "a hydroxyl", "hydrogen": [{"nearest_O_Å": 0.987, "next_O_Å": 2.07, "between_those_O_Å": 2.99, "nearest_O's_metals": "Ga at 1.94 Å (4 O), Ga at 2.03 Å (5 O), Ga at 2.26 Å (3 O)", "Bader_charge_e": 0.6}], "trapped_electrons": {"of_the_highest_filled_level": "Ga with 3 O has 25% (and gains 0.79 e), Sn with 5 O has 8% (and gains 0.29 e)", "closest_of_those_metals": "Ga–Sn at 2.90 Å, against 3.31 in the perfect film"}}, "end_over_the_start_eV": {"r²SCAN": 0.84, "HSE06": 0.79, "DD-PBE0": 0.83, "HISS": 1.07}, "barrier_eV": {"r²SCAN": 1.99, "HSE06": 2.06, "DD-PBE0": 2.11, "HISS": 2.39, "HSE06, relaxed": 2.04}, "barrier's_range_across_methods": {"eV": 0.4, "percent_of_their_mean": 19}, "zero-point_change_eV": -0.08, "rates": {"100 °C": {"prefactor_THz": 2700.0, "log10_of_the_rate_per_second": {"r²SCAN": -11.5, "HSE06": -12.4, "DD-PBE0": -13.0, "HISS": -16.9, "HSE06, relaxed": -12.1}, "range_in_decades": 5.4, "H's_rate_over_D's": 6.5}, "250 °C": {"prefactor_THz": 500.0, "log10_of_the_rate_per_second": {"r²SCAN": -4.5, "HSE06": -5.1, "DD-PBE0": -5.6, "HISS": -8.4, "HSE06, relaxed": -5.0}, "range_in_decades": 3.9, "H's_rate_over_D's": 2.4}, "400 °C": {"prefactor_THz": 300.0, "log10_of_the_rate_per_second": {"r²SCAN": -0.4, "HSE06": -0.9, "DD-PBE0": -1.3, "HISS": -3.4, "HSE06, relaxed": -0.8}, "range_in_decades": 3.0, "H's_rate_over_D's": 1.9}}, "notes": ["At the end, relaxing in HSE06 led to another structure, with a move of 0.7 Å, so that has no value."]}, {"hop": "from H on metal to a hydroxyl", "saddles_on_the_way": 1, "H_moves_Å": [2.87], "film's_change": {"furthest_move": "O by 0.63 Å", "move_over_0.5_Å": "1 O", "bonds_broken": "1 In–O"}, "saddle": {"its_unstable_mode_moves_most": "H", "hydrogen": [{"nearest_O_Å": 1.453, "its_metals": "Ga at 1.60 Å (3 O)", "Bader_charge_e": 0.0}], "atoms_within_3.5_Å_of_the_moving_H_xyz": "H 0.00 0.00 0.00; O -1.41 -0.11 -0.32; Ga 0.25 -1.29 -0.92; Ga -0.15 1.49 1.62; O 0.84 2.09 0.11; O -0.78 -0.03 2.45; O 1.31 0.52 -2.28; O -0.70 -2.64 -0.05; Sn 2.43 1.12 -0.61; In -2.34 -1.16 1.47; O -1.76 2.19 1.10; Sn -2.88 1.38 -0.40; O 3.04 0.27 1.13; O 1.01 -2.05 -2.41", "imaginary_wavenumber_cm⁻¹": 1418}, "end": {"hydrogen_is": "a hydroxyl", "hydrogen": [{"nearest_O_Å": 0.972, "next_O_Å": 2.07, "between_those_O_Å": 2.8, "nearest_O's_metals": "Ga at 1.96 Å (3 O), Sn at 2.24 Å (6 O)", "Bader_charge_e": 0.6}], "trapped_electrons": {"of_the_highest_filled_level": "Ga with 3 O has 26% (and gains 0.80 e), In with 5 O has 6% (and gains 0.20 e), Sn with 5 O has 6% (and gains 0.21 e)", "closest_of_those_metals": "Ga–Sn at 3.08 Å, against 3.31 in the perfect film"}}, "end_over_the_start_eV": {"r²SCAN": 0.0, "HSE06": -0.11, "DD-PBE0": -0.09, "HISS": 0.03, "HSE06, relaxed": -0.11}, "barrier_eV": {"r²SCAN": 2.21, "HSE06": 2.29, "DD-PBE0": 2.33, "HISS": 2.57, "HSE06, relaxed": 2.27}, "barrier's_range_across_methods": {"eV": 0.37, "percent_of_their_mean": 16}, "zero-point_change_eV": -0.06, "rates": {"100 °C": {"prefactor_THz": 1100.0, "log10_of_the_rate_per_second": {"r²SCAN": -14.8, "HSE06": -15.8, "DD-PBE0": -16.4, "HISS": -19.7, "HSE06, relaxed": -15.6}, "range_in_decades": 5.0, "H's_rate_over_D's": 5.1}, "250 °C": {"prefactor_THz": 280.0, "log10_of_the_rate_per_second": {"r²SCAN": -6.8, "HSE06": -7.6, "DD-PBE0": -8.0, "HISS": -10.3, "HSE06, relaxed": -7.4}, "range_in_decades": 3.5, "H's_rate_over_D's": 2.2}, "400 °C": {"prefactor_THz": 180.0, "log10_of_the_rate_per_second": {"r²SCAN": -2.2, "HSE06": -2.8, "DD-PBE0": -3.2, "HISS": -5.0, "HSE06, relaxed": -2.7}, "range_in_decades": 2.7, "H's_rate_over_D's": 1.8}}}]}], "note_on_the_runs": "A run of rough relaxations has up to four, with the time of all and the steps of the longest.", "run_times": ["rough r²SCAN relaxations of a search, in our DFT code, 9 runs (152 atoms): 769 to 1,180 s each on 4 vCPUs (Intel Xeon).", "rough r²SCAN bands, with their saddles and descents, in our DFT code, 16 runs (152 atoms): 444 to 4,927 s each on 4 vCPUs (AMD EPYC, Intel Xeon).", "r²SCAN saddle search and single point, in our DFT code, 3 runs (152 atoms): 236 to 282 s each on 8 vCPUs (AMD EPYC, Intel Xeon).", "single points in HSE06, DD-PBE0, HISS, with the search for lower states, in our DFT code, 4 runs (152 atoms): 696 to 919 s each on 16 vCPUs (AMD EPYC, Intel Xeon).", "HSE06 saddle search and single point, in our DFT code, 2 runs (152 atoms): 1,074 to 1,135 s each on 16 vCPUs (AMD EPYC).", "r²SCAN relaxation and single point, in our DFT code, 2 runs (152 atoms): 200 to 342 s each on 8 vCPUs (AMD EPYC, Intel Xeon).", "HSE06 relaxation and single point, in our DFT code, 2 runs (152 atoms): 579 to 647 s each on 16 vCPUs (Intel Xeon).", "the whole cell's rough r²SCAN force constants, by finite differences, in our DFT code, 3 runs (152 atoms): 145 to 169 s each on one H100."]}